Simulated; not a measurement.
{"formula": "Ni5InSe", "space_group": "P4/mmm", "property": "magnetic ground state among collinear orders", "method": {"name": "r²SCAN", "program": "dft", "known_error": "On metals of V to Ni other than oxides and halides in our tests, it told rightly whether a magnet has a net moment or is an antiferromagnet in 82 of 96, made strong magnets' net moments 14% too large on average, and gave moments to 13 of 22 that have no magnetic order. Its competing phases and elements may have used any of our builds. Put on one zero, their energies agreed within 0.13 meV per atom in nine of ten, but about one magnetic run in fifty ended in another state."}, "values": {"magnetic_order": "none", "kind_of_order_is_decided_in_this_method": true, "net_moment_μB_per_formula_unit": 0.0}, "structure": {"cell": {"a": 3.719, "c": 6.561}, "sites": [["Ni", "1a", 0, 0, 0], ["Ni", "4i", 0, 0.5, 0.282], ["In", "1c", 0.5, 0.5, 0], ["Se", "1b", 0, 0, 0.5]], "relaxed_in": "r²SCAN", "starting_structure": "a guess, made by putting other elements into another crystal's structure, and relaxing or resizing it with learned potentials"}, "ground_state": {"method": "r²SCAN", "program": "dft", "energy_above_hull_meV_per_atom": 118}, "notes_on_the_results": {"notes": ["No lower state came from starting with parallel or opposed spins. The first, coarse run had moments, which died in the relaxation."]}}